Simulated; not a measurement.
{"subject": "Segregation of Ga to the Σ5 (001) twist boundary of Cu (fcc)", "series": ["Guests at the Σ5 (001) twist boundary of Cu (fcc), in which the guest changes", "Ga at the grain boundaries of Cu (fcc), in which the boundary changes", "Ga at the Σ5 (001) twist boundary of fcc metals, in which the host changes"], "method": "Plane-wave PAW r²SCAN, at a cutoff of 450 eV, with no spin–orbit coupling, zero-point energy or entropy. The periodic cell has 150 sites and one guest for every 0.64 nm² of the boundary, 8.0 Å from its images. Its size is fixed, and its second boundary, whose atoms are held, is 14.6 Å away. The learned potential PET-MAD proposed forms at the boundary from 35 starts. r²SCAN relaxed 11 of those forms, mostly the likeliest to be lowest. The perfect crystal, in a cell of 108 sites, was searched likewise. The starts had the guest both on sites and in holes, and an atom that it replaces goes to the perfect crystal. The boundary has more symmetry than the whole cell, so some of the forms that were relaxed may be near copies. Only the lowest of any that match is listed. A guest beside a vacancy wasn't tried, and a large one may lie lower there. Relaxations ran to 0.015 eV/Å, looser than the program's default, on 6 k-points with a Gaussian smearing of 0.25 eV. Each energy is a single point on 33 k-points, at a smearing of 0.15 eV, with a search for lower electronic states, extrapolated to no smearing. In those the program solves a few k-points and interpolates to the rest, which isn't its default, and the search's trials take a coarser mesh. The other cells' meshes are about as dense. The other methods are such single points on r²SCAN's lowest structures, scaled to their own volume of Cu: PBEsol (360 eV, lengths × 0.9964) and RPBE (360 eV, lengths × 1.0269). Neighbours are an element's atoms up to 1.25 times as far as its nearest. A segregation energy is a form's energy less that of the guest's lowest form in the perfect crystal, so a negative one means that the boundary binds it. Whether the guest would dissolve or precipitate isn't tested.", "known_errors": "In our tests on 14 cases in metals, twice the area moved the lowest segregation energy by 0.04 eV on average (6% of the mean size, and at most 0.20 eV), and the change in the work of separation by 0.05 eV on average (5% of the mean size, and at most 0.39 eV). Harder searches on other potentials found a form over 0.05 eV lower, in the bulk or at the boundary, in none of 40 random cases, and on the faces in 1 of 40.", "lab_check": "This sort missed its lab check, of segregation energies in metals. Differences between guests' enthalpies in one metal were off by 0.43 eV, or 139% of their measured size. The median of three of our higher-energy boundaries stood for a polycrystal. Ours is the lowest site's energy at 0 K, while a measurement is made hot, and averages over many sites.", "clean_boundary": {"method": "r²SCAN", "crystal": "fcc", "sigma": 5, "disorientation_deg": 36.87, "energy_J_m2": 0.824, "excess_volume_A": 0.3, "work_of_separation_J_m2": 2.66, "roomiest_hole_radius_A": 1.87, "roomiest_hole_radius_in_the_bulk_A": 1.79, "repeat_in_coincidence_cells": 1, "found_by": "A search of 11,328 trials on interatomic potentials, ranked by the learned PET-MAD, varied the grains' slide, the boundary's number of atoms and its repeat, at the crystal's composition. r²SCAN relaxed the lowest candidates, and this is the lowest of those that ended soundly, or the simplest that ties with it. Another form lies within 3% of its energy."}, "in_the_perfect_crystal": [{"form": "in place of Cu", "r²SCAN": {"site_without_the_guest": {"neighbours": "12 Cu at a mean 2.53 Å", "Voronoi_volume_A3": 11.4}, "guest_to_neighbours_A": {"Cu": [2.55, 2.55, 2.55, 2.55, 2.55, 2.55, 2.55, 2.55, 2.55, 2.55, 2.55, 2.55]}, "guest_Voronoi_volume_A3": 11.7, "largest_move_of_the_host_A": 0.02, "guest_Bader_charge_e": 0.27}}], "at_the_boundary": [{"form": "in place of Cu, 0.9 Å from the plane (the roomiest site)", "r²SCAN": {"site_without_the_guest": {"neighbours": "12 Cu at a mean 2.62 Å", "Voronoi_volume_A3": 13.0}, "guest_to_neighbours_A": {"Cu": [2.62, 2.63, 2.63, 2.63, 2.63, 2.63, 2.64, 2.64, 2.64, 2.64, 2.65, 2.65]}, "guest_Voronoi_volume_A3": 13.3, "largest_move_of_the_host_A": 0.03, "guest_Bader_charge_e": 0.27, "segregation_energy_eV": -0.13}}, {"form": "in place of Cu, 1.1 Å from the plane", "r²SCAN": {"site_without_the_guest": {"neighbours": "10 Cu at a mean 2.50 Å", "Voronoi_volume_A3": 12.2}, "guest_to_neighbours_A": {"Cu": [2.37, 2.49, 2.51, 2.51, 2.53, 2.54, 2.55, 2.57, 2.6, 2.64]}, "guest_Voronoi_volume_A3": 12.6, "largest_move_of_the_host_A": 0.06, "guest_Bader_charge_e": 0.26, "segregation_energy_eV": -0.12}}, {"form": "in place of Cu, 2.9 Å from the plane (the tightest site)", "r²SCAN": {"site_without_the_guest": {"neighbours": "12 Cu at a mean 2.52 Å", "Voronoi_volume_A3": 11.3}, "guest_to_neighbours_A": {"Cu": [2.52, 2.52, 2.52, 2.53, 2.53, 2.53, 2.54, 2.54, 2.57, 2.57, 2.57, 2.58]}, "guest_Voronoi_volume_A3": 11.6, "largest_move_of_the_host_A": 0.06, "guest_Bader_charge_e": 0.28, "segregation_energy_eV": 0.04}}], "lowest_form": {"segregation_energy_eV": {"r²SCAN": -0.13, "PBEsol": -0.15, "RPBE": -0.11}, "agreement": "The methods agree on the sign. In r²SCAN, PBEsol and RPBE the boundary binds the guest. They span 0.04 eV, or 27% of the largest."}, "cohesion": {"method": "The cell is parted at the weakest cut that was found for the clean boundary (others may be as weak) by 13 Å of vacuum, with a dipole correction, and relaxed. The change in the work of separation is the guest's energy on the faces less that in its lowest form at the boundary (Rice and Wang's measure), so a positive one strengthens it and a negative one embrittles it. This is ideal brittle parting, with no plasticity, and it matters only as far as the guest gathers there. r²SCAN relaxed 3 of the potential's forms on the faces.", "lab_check": "This sort passed its lab check, of the sign of a guest's effect on cohesion in metals. Most of those measurements are loose, and the size of the change is unchecked.", "with_the_guest_in_its_lowest_form_on_or_just_under_either_face": {"form": "in place of Cu, 0.1 Å beyond the outermost plane of a face", "r²SCAN": {"site_without_the_guest": {"neighbours": "8 Cu at a mean 2.51 Å"}, "guest_to_neighbours_A": {"Cu": [2.53, 2.53, 2.53, 2.53, 2.6, 2.6, 2.6, 2.6]}, "largest_move_of_the_host_A": 0.04, "guest_Bader_charge_e": 0.18, "change_in_work_function_eV": 0.0, "segregation_energy_eV": -0.42}, "change_in_work_of_separation_eV_per_guest": {"r²SCAN": -0.29, "PBEsol": -0.27, "RPBE": -0.21}, "at_this_coverage": {"r²SCAN": {"J_m2": -0.07, "percent_of_the_clean_work": -2.7}}, "agreement": "The methods agree on the sign. In r²SCAN, PBEsol and RPBE it lowers the work of separation of the boundary. They span 0.08 eV, or 28% of the largest."}, "with_the_guest_left_where_that_cut_finds_it": "the same form"}, "structure": {"about": "The lowest form at the boundary, relaxed in r²SCAN, in Å, from the guest outwards. The boundary is normal to z.", "cell": [[5.654, 5.654, 0.0], [-5.654, 5.654, 0.0], [-2.822, -0.526, 27.417]], "atoms": "Ga 0.00 0.00 0.00; Cu 0.50 1.67 -1.96; Cu -2.34 1.17 0.21; Cu -1.16 -2.35 0.21; Cu 2.35 -1.16 0.21; Cu 1.16 2.35 0.21; Cu -1.69 0.49 -1.96; Cu 1.68 -0.52 -1.97; Cu -0.50 -1.69 -1.97; Cu 0.56 -1.68 1.96; Cu -1.68 -0.55 1.96; Cu 1.69 0.56 1.96; Cu -0.55 1.69 1.96; Cu -3.33 -1.14 0.21; Cu 1.15 -3.33 0.21; Cu 3.33 1.15 0.21; Cu -1.15 3.33 0.22; Cu 0.00 -0.01 -3.76; Cu 0.00 0.00 3.77; Cu 2.83 2.82 -1.73; Cu 2.82 -2.83 -1.73; Cu -0.50 3.97 -1.95; Cu 3.98 0.48 -1.95; Cu -3.99 -0.51 -1.96; Cu 0.49 -3.99 -1.95; Cu -3.98 0.56 1.96; Cu -0.56 -3.98 1.96; Cu 3.99 -0.56 1.96; Cu -2.83 -2.82 2.02; Cu 0.56 3.99 1.96; Cu -2.83 2.83 2.02; Cu -1.16 2.26 -3.70; Cu 2.27 1.14 -3.70; Cu -2.28 -1.17 -3.70; Cu 1.15 -2.29 -3.70; Cu -1.12 -2.26 3.76; Cu -2.26 1.13 3.76; Cu 2.26 -1.12 3.76; Cu 1.13 2.26 3.76; Cu 1.15 3.37 -3.69; Cu -3.39 1.14 -3.69; Cu 3.38 -1.17 -3.70; Cu -1.16 -3.40 -3.69; Cu 1.12 -3.39 3.76; Cu -3.39 -1.12 3.76; Cu 3.40 1.12 3.76; Cu -1.12 3.40 3.76; Cu 0.00 5.65 -0.01; Cu 0.56 1.69 -5.50; Cu -1.71 0.55 -5.50; Cu 1.70 -0.58 -5.50; Cu -0.57 -1.72 -5.50; Cu -1.69 -0.56 5.54; Cu 1.70 0.57 5.54; Cu -0.56 1.70 5.54; Cu 0.57 -1.69 5.55; Cu 5.65 -0.01 -3.76; Cu -0.57 3.94 -5.50; Cu -5.65 0.00 3.77; Cu 3.95 0.55 -5.50; Cu -3.95 -0.58 -5.50; Cu 2.82 2.81 -5.51; Cu 0.57 -3.96 -5.50; Cu 2.82 -2.84 -5.51; Cu -2.83 -2.82 5.53; Cu -2.83 2.83 5.53; Cu -0.57 -3.95 5.55; Cu -3.96 0.57 5.55; Cu 3.96 -0.57 5.55; Cu 0.57 3.96 5.55; Cu 0.00 -0.01 -7.28; Cu 0.00 0.01 7.33; Cu -1.13 2.24 -7.29; Cu 2.26 1.12 -7.29; Cu -2.26 -1.15 -7.29; Cu 1.13 -2.28 -7.29; Cu -2.26 1.13 7.32; Cu 1.13 2.26 7.33; Cu -1.14 -2.26 7.33; Cu 2.27 -1.13 7.33; Cu 1.13 3.38 -7.29; Cu -3.40 1.12 -7.29; Cu 3.39 -1.15 -7.29; Cu -1.13 -3.41 -7.29; Cu 3.39 1.13 7.32; Cu -3.38 -1.13 7.33; Cu -1.14 3.39 7.33; Cu 1.13 -3.40 7.33; Cu 5.65 -0.01 -7.28; Cu 0.57 -1.69 9.06; Cu -1.69 0.55 -9.07; Cu 1.69 -0.58 -9.07; Cu -0.56 -1.71 -9.07; Cu 0.56 1.68 -9.08; Cu -5.65 0.01 7.33; Cu -0.59 1.69 9.13; Cu -1.70 -0.54 9.13; Cu 1.72 0.58 9.13; Cu 0.57 3.96 9.06; Cu -0.56 3.94 -9.07; Cu 2.82 2.81 -9.07; Cu 3.96 0.55 -9.07; Cu -3.96 -0.58 -9.07; Cu 2.82 -2.84 -9.07; Cu 0.56 -3.97 -9.08; Cu -3.93 0.58 9.13; Cu -2.82 2.80 9.13; Cu 3.95 -0.54 9.13; Cu -0.59 -3.96 9.13; Cu -2.82 -2.85 9.13; Cu 0.07 -0.02 10.86; Cu 0.00 -0.02 -10.87; Cu -1.11 -2.19 10.86; Cu -2.26 -1.15 -10.85; Cu 1.06 2.28 10.86; Cu -1.14 2.24 -10.86; Cu 2.27 1.11 -10.86; Cu 2.24 -1.20 10.86; Cu 1.13 -2.27 -10.86; Cu -2.26 1.14 11.08; Cu 1.06 -3.37 10.86; Cu 3.39 -1.15 -10.85; Cu -3.38 1.11 -10.86; Cu 1.13 3.38 -10.86; Cu -3.41 -1.20 10.86; Cu -1.11 3.46 10.86; Cu 4.52 2.24 -10.86; Cu -2.26 -4.52 11.08; Cu -5.58 -0.02 10.86; Cu 5.65 -0.03 -10.87; Cu 0.57 1.68 -12.60; Cu -1.71 0.52 -12.67; Cu -0.59 -1.70 -12.67; Cu 1.72 -0.59 -12.67; Cu 0.57 -1.68 12.79; Cu -0.58 0.66 13.01; Cu 0.57 -3.98 -12.60; Cu 1.73 1.65 13.02; Cu 3.95 0.52 -12.67; Cu -0.59 3.95 -12.67; Cu 2.84 -2.82 -12.67; Cu 2.84 2.83 -12.67; Cu -2.75 -0.52 13.01; Cu 2.90 -0.52 13.01; Cu -1.76 2.83 13.01; Cu -1.76 -2.83 13.01; Cu -3.93 1.65 13.02; Cu 1.72 5.06 -12.67; Cu -5.08 -1.68 12.79; Cu -0.58 -5.00 13.01"}, "run_times": ["relaxations with the learned potential PET-MAD, which propose the guest's sites, 3 runs (108 to 150 atoms): 105 to 144 s each on 16 vCPUs (AMD EPYC, Intel Xeon).", "r²SCAN relaxation, 4 runs (108 to 109 atoms): 95 to 474 s each on 8 vCPUs (AMD EPYC, Intel Xeon).", "r²SCAN single point, with a search for lower electronic states, in the DFT code, 4 runs (108 to 150 atoms): 354 to 1,585 s each on 16 vCPUs (AMD EPYC, Intel Xeon).", "PBEsol stresses of the perfect crystal, for its lattice, in the DFT code (1 atoms): 4 s on 16 vCPUs (AMD EPYC).", "PBEsol single point, with a search for lower electronic states, in the DFT code, 2 runs (108 atoms): 319 to 649 s each on 8 vCPUs (AMD EPYC, Intel Xeon).", "RPBE stresses of the perfect crystal, for its lattice, in the DFT code (1 atoms): 5 s on 16 vCPUs (AMD EPYC).", "RPBE single point, with a search for lower electronic states, in the DFT code, 2 runs (108 atoms): 466 to 507 s each on 8 vCPUs (AMD EPYC).", "r²SCAN relaxation (150 atoms): 11 s on one H200.", "r²SCAN relaxation, 11 runs (150 atoms): 132 to 377 s each on 16 vCPUs (AMD EPYC, Intel Xeon, Intel Xeon Platinum 8488C).", "r²SCAN relaxation, 6 runs (150 to 151 atoms): 13 to 16 s each on one H100.", "r²SCAN single point, with a search for lower electronic states, in the DFT code, 8 runs (150 atoms): 52 to 65 s each on one H100.", "PBEsol single point, with a search for lower electronic states, in the DFT code, 2 runs (150 atoms): 29 to 32 s each on one H100.", "PBEsol single point, with a search for lower electronic states, in the DFT code (150 atoms): 820 s on 16 vCPUs (AMD EPYC).", "RPBE single point, with a search for lower electronic states, in the DFT code, 2 runs (150 atoms): 35 s each on one H100.", "RPBE single point, with a search for lower electronic states, in the DFT code (150 atoms): 862 s on 16 vCPUs (AMD EPYC).", "PBEsol single point, with a search for lower electronic states, in the DFT code (150 atoms): 29 s on one H200.", "RPBE single point, with a search for lower electronic states, in the DFT code (150 atoms): 31 s on one H200."]}